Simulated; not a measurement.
{"material": "amorphous As₂₇S₃₉.₄Se₃₃.₆", "family": "chalcogenide glasses", "design": {"Ge": 0, "As": 27, "Sb": 0, "Si": 0, "Ga": 0, "chalcogens": {"S": 54, "Se": 46}}, "nominal_atomic_percent": {"As": 27, "S": 39.42, "Se": 33.58}, "method": "One small cell of this glass, which a learned potential quenched from the melt. r²SCAN-D3 in the DFT code relaxed the atoms without spin, in a cell whose volume the potential had set, and HSE06 was run on the result. A gap lies between a cell's highest filled and lowest empty levels at Γ. The gap without tail states leaves about four orbitals per hundred atoms out of each band. The formation energy is from the elements' crystals, with no correction. The quench is many orders of magnitude faster than any real melt's, and the glass has no hydrogen or pores, so a deposited film may be denser or lighter. This composition may crystallise or unmix when it is really melted. In tests r²SCAN-D3 lowered the potential's resting cells by 20 to 75 meV/atom, so the potential's structures are approximate.", "check_against_measurements": "None of these values has been checked against measurements.", "atoms_in_the_cell": {"As": 22, "S": 32, "Se": 27}, "shows_crystalline_order": false, "formation_energy_ev_per_atom": -0.013, "r2scan_gap_ev": 1.234, "r2scan_gap_without_tail_states_ev": 1.857, "hse06_gap_ev": 1.774, "hse06_gap_without_tail_states_ev": 2.432, "relaxation": {"converged": true, "steps": 34, "energy_change_ev": -3.933, "largest_force_left_ev_per_angstrom": 0.055}, "structure_from_the_learned_potential": {"cubic_cell_side_angstrom": 13.283, "positions_angstrom": {"As": [[7.365, 8.835, 3.25], [8.377, 5.968, 4.994], [11.711, 0.363, 12.425], [12.306, 10.094, 9.845], [8.181, 3.893, 7.741], [5.484, 3.892, 10.317], [6.618, 2.982, 3.916], [3.462, 9.999, 6.354], [10.652, 11.867, 1.626], [2.291, 10.768, 10.623], [3.584, 4.614, 7.894], [10.562, 3.669, 11.876], [8.957, 5.914, 0.836], [4.436, 12.678, 4.885], [6.904, 8.982, 0.013], [4.467, 12.813, 9.253], [11.301, 2.232, 7.075], [7.764, 12.571, 6.551], [7.984, 12.488, 9.845], [6.524, 2.857, 0.691], [8.544, 6.829, 10.982], [10.33, 8.993, 4.394]], "S": [[7.225, 5.913, 12.605], [4.886, 5.835, 9.285], [11.262, 11.843, 8.722], [9.524, 8.873, 2.277], [10.67, 11.026, 6.955], [9.961, 1.489, 11.497], [0.754, 4.991, 2.387], [1.882, 5.504, 12.146], [13.196, 2.458, 8.315], [2.817, 12.183, 6.425], [8.197, 6.111, 7.273], [4.697, 2.728, 8.535], [5.306, 10.624, 5.133], [7.15, 11.206, 0.496], [0.588, 4.196, 11.258], [12.695, 3.402, 12.739], [10.378, 3.884, 8.298], [7.729, 3.783, 9.993], [8.347, 0.729, 8.174], [9.645, 3.753, 0.676], [5.924, 0.599, 6.125], [1.386, 1.844, 7.05], [2.82, 4.92, 2.411], [8.251, 9.287, 5.28], [5.016, 7.181, 5.656], [9.414, 0.108, 4.638], [6.054, 13.279, 10.825], [4.28, 10.55, 9.557], [0.985, 10.397, 8.77], [6.368, 4.517, 2.258], [5.09, 7.507, 3.673], [10.666, 11.628, 12.656]], "Se": [[1.015, 6.769, 6.759], [3.158, 2.702, 2.398], [7.082, 1.186, 2.341], [0.343, 7.08, 1.814], [0.792, 11.488, 0.362], [4.572, 9.008, 12.646], [6.786, 11.155, 2.685], [11.278, 12.59, 5.402], [8.877, 3.62, 4.608], [12.772, 10.725, 2.167], [3.584, 9.394, 1.457], [2.123, 9.377, 4.415], [11.382, 8.233, 8.553], [2.5, 13.17, 10.623], [4.148, 2.329, 0.319], [0.616, 7.234, 12.736], [10.421, 6.951, 12.502], [7.764, 9.119, 11.055], [11.385, 0.873, 1.482], [1.093, 3.004, 5.178], [13.1, 6.687, 8.791], [7.12, 10.909, 8.271], [12.057, 3.506, 5.133], [10.676, 6.61, 4.783], [2.945, 11.646, 1.296], [4.666, 4.971, 5.724], [0.291, 8.775, 5.752]]}}, "structure_relaxed_by_dft": {"cubic_cell_side_angstrom": 13.283, "positions_angstrom": {"As": [[7.477, 9.176, 3.045], [8.17, 6.25, 4.811], [11.956, 0.105, 12.215], [12.36, 10.543, 9.884], [8.058, 4.141, 7.567], [5.74, 4.481, 10.603], [5.952, 3.647, 3.559], [3.262, 10.123, 6.372], [10.924, 12.075, 1.754], [2.172, 10.979, 10.562], [3.2, 4.323, 8.741], [10.875, 3.54, 11.775], [9.362, 5.9, 0.836], [4.535, 12.417, 4.451], [6.999, 9.471, 0.132], [4.524, 12.849, 9.308], [11.166, 2.264, 7.401], [7.555, 12.805, 6.457], [7.928, 12.675, 9.823], [6.173, 2.879, 0.355], [8.915, 7.275, 11.096], [10.49, 8.834, 4.176]], "S": [[7.594, 6.37, 12.712], [4.682, 5.944, 9.154], [10.93, 11.964, 8.808], [9.525, 8.951, 2.082], [10.533, 11.274, 6.936], [10.205, 1.396, 11.423], [0.419, 4.932, 2.123], [2.097, 5.366, 12.33], [13.115, 2.975, 8.391], [2.65, 12.219, 5.822], [7.809, 6.319, 7.083], [4.582, 2.769, 9.579], [5.237, 10.391, 5.212], [6.59, 11.663, 0.641], [0.864, 4.163, 11.202], [13.017, 3.027, 12.499], [10.345, 4.325, 7.753], [7.852, 4.345, 9.871], [8.052, 0.974, 8.123], [9.845, 3.707, 0.504], [5.642, 0.604, 5.831], [1.258, 1.795, 7.523], [2.388, 4.482, 2.765], [8.475, 9.398, 5.102], [3.784, 5.963, 5.598], [10.885, 0.486, 4.512], [6.065, 13.228, 10.957], [4.186, 10.619, 9.622], [0.889, 10.809, 8.642], [5.922, 4.776, 1.599], [5.319, 6.225, 4.312], [10.695, 11.572, 12.837]], "Se": [[0.512, 6.358, 7.015], [2.831, 2.441, 2.083], [6.59, 1.573, 2.281], [0.387, 7.029, 1.741], [0.71, 10.653, 0.357], [4.806, 8.665, 12.825], [7.278, 11.59, 2.781], [11.966, 12.075, 5.433], [8.285, 3.911, 4.272], [12.775, 10.567, 2.37], [3.834, 9.244, 1.565], [2.394, 8.75, 4.564], [11.53, 8.343, 9.157], [2.554, 0.054, 10.683], [3.782, 2.39, 13.237], [1.215, 7.318, 12.667], [10.839, 7.029, 12.534], [7.946, 9.545, 11.216], [12.179, 0.783, 1.23], [1.733, 2.798, 5.605], [0.305, 7.25, 9.2], [6.967, 11.158, 8.164], [11.874, 2.402, 5.055], [10.62, 6.496, 4.689], [2.844, 11.317, 1.054], [3.897, 3.85, 6.302], [0.334, 8.103, 5.462]]}}, "run_times": ["a learned potential's quench at 0.5 K/ps in LAMMPS, 4 melts to a run, 4 runs (399 to 401 atoms): 7,121 to 7,995 s each on 4 vCPUs (AMD EPYC).", "a learned potential's quench of 6 small cells in LAMMPS (81 atoms): 331 s on 4 vCPUs (AMD EPYC).", "r²SCAN-D3 relaxation, 6 runs (81 to 82 atoms): 216 to 440 s each on 16 vCPUs (AMD EPYC, Intel Xeon).", "r²SCAN-D3 single point, 6 runs (81 to 82 atoms): 10 to 18 s each on 16 vCPUs (AMD EPYC).", "HSE06 single point, 6 runs (81 to 82 atoms): 22 to 48 s each on 16 vCPUs (AMD EPYC, Intel Xeon)."]}